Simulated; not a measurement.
{"series": "Paramagnetic pairs with a vacancy of C in 3C-SiC, at the charge +1", "what_changes": "its partner (a small v is a vacancy)", "about": "These values are gathered from the members' own records, and the series may have further members that aren't given here. A pair of members is compared in the methods that have both. The methods disagree on it if two put it in opposite orders, each by more than any stated margin, and it's otherwise too close to tell if one is within that margin. Signs are counted likewise. A percentage is null where the mean size is within the margin. Agreement between methods doesn't show that they're right.", "quantities": [{"quantity": "the principal hyperfine coupling of ¹³C, for the shell and along the axis where it's largest in HSE06, in MHz", "methods_and_checks": ["These are calculated by DFT in VASP, in HSE06, a dielectric-dependent PBE0, r²SCAN and PBEsol, all at HSE06's static structure, with no spin–orbit coupling. Even in the hybrids, a small isotropic part can be off by tens of per cent or more for that reason, as each record's tests on radicals show. Each cell has one k-point. For the same spin density a coupling goes as 1/S. Against measured couplings, HSE06's median error in size was 7% for nuclei other than transition-metal guests' own, which passed our check, and 39% for those, which missed it: d³ and d⁵ ions were too small, and the d⁷ and d⁸ ions of Co, Ni and Cu too large."], "members": [{"member": "O_C, S = 1/2", "note": "its own record has a further note", "HSE06": 49.9, "DD-PBE0": 49.2, "r²SCAN": 54.0}, {"member": "v_C, S = 1/2", "note": "its own record has a further note", "HSE06": 47.3, "DD-PBE0": 46.8, "r²SCAN": 51.3}, {"member": "v_Si, S = 3/2", "note": "another state is lower; its own record has a further note", "HSE06": 78.5, "DD-PBE0": 75.4, "r²SCAN": 96.7}]}, {"quantity": "the principal hyperfine coupling of ²⁹Si, for the shell and along the axis where it's largest in HSE06, in MHz", "methods_and_checks": ["These are calculated by DFT in VASP, in HSE06, a dielectric-dependent PBE0, r²SCAN and PBEsol, all at HSE06's static structure, with no spin–orbit coupling. Even in the hybrids, a small isotropic part can be off by tens of per cent or more for that reason, as each record's tests on radicals show. Each cell has one k-point. For the same spin density a coupling goes as 1/S. Against measured couplings, HSE06's median error in size was 7% for nuclei other than transition-metal guests' own, which passed our check, and 39% for those, which missed it: d³ and d⁵ ions were too small, and the d⁷ and d⁸ ions of Co, Ni and Cu too large."], "members": [{"member": "O_C, S = 1/2", "note": "its own record has a further note", "HSE06": -277.0, "DD-PBE0": -264.0, "r²SCAN": -288.0}, {"member": "v_C, S = 1/2", "note": "its own record has a further note", "HSE06": -281.0, "DD-PBE0": -268.0, "r²SCAN": -293.0}, {"member": "v_Si, S = 3/2", "note": "another state is lower; its own record has a further note", "HSE06": 11.3, "DD-PBE0": 10.3, "r²SCAN": 11.3}]}]}